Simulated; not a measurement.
{"property": "ideal tensile strength", "host": "GaN", "host_structure": "wurtzite", "load": "tension along [0 0 0 1]", "guest": "Mn on 1 of 8 Ga sites", "cell": "Ga7MnN8", "series": ["The ideal strength of wurtzite GaN in tension along [0 0 0 1], with a guest on 1 of 8 Ga sites", "The ideal strength of wurtzite GaN in tension along [0 0 0 1], by its share of Mn on Ga sites"], "definition": "The crystal is stretched along [0 0 0 1], which is z, with its atoms and the other five stresses relaxed. The x axis is along [2 -1 -1 0]. The guests form an ordered, neutral superlattice, whether or not so much would dissolve. Its planes of guests can set the peak, so a random solution's strength may be quite different. The ideal strength is the first peak of the true stress against the engineering strain, along a path that keeps the cell's periodicity and the symmetry that the load leaves. It is an upper bound for a crystal with no defects, and real ones usually fail far below it.", "method": "r²SCAN, PBEsol and RPBE each relaxed the crystal and followed its own path, in VASP 6.6.1 (a patched build), in a cell of 16 atoms with 576 k-points and Gaussian smearing of 0.1 eV. All values are from plane waves to 600 eV and the PAW datasets Ga_h, Mn_sv_GW and N_GW_new. Stresses were corrected for the basis's Pulay stress. An optimiser of ours relaxed whatever the load's symmetry leaves free, until what was left should change the stress by about 1% or 0.02 GPa, though a point, even the peak, can be some 6% high where the crystal is about to give way. The highest point was then nudged, within that symmetry, and relaxed again more tightly. A fall of under 2% or 0.1 GPa isn't counted as a peak. The peak is the highest calculated point, so its strain can be off by half a step, and its stress can be about 2% low. HSE06 is a single point at r²SCAN's peak, on 18 k-points. Its stress is the slope of its energy along that path, with r²SCAN's change to the finer mesh added, so it only estimates its own peak. The runs had collinear spin, from a moment on the guest. With no load, the cell was also relaxed from a shake, which found nothing over 0.015 eV lower. It was then relaxed with each unlike bond of the guest pulled open by 1 Å, which found nothing over 0.01 eV lower. The pure host's path, on its own usual k-mesh, was tested near its highest stress, and further back if it was unstable there. The test took the phonons by finite displacements (Phonopy), at the 8 wavevectors of a supercell of 32 atoms with 81 k-points, and long waves in every direction from the elastic constants under that stress. It misses instabilities at other wavevectors, and any that has healed by that strain. Wavevectors are in the conventional cell's reciprocal vectors. Gaps are those on the k-mesh. There is no spin–orbit coupling, zero-point motion or temperature.", "known_errors": "Values of this sort haven't been checked against measurements. In a sample of cases, a finer k-mesh with less smearing moved most peaks by under 1%, but several metals' by up to 7%. Where a curve pauses, the mesh can also decide whether that pause counts as the first peak, and so change the value severalfold. Single points in a second code, our DFT code, on the same structures gave most peak stresses within 2%, and all over 1 GPa within 6%. Where PBEsol's peak was estimated in the same way as HSE06's, as a test, it missed that functional's own by 1% at the median, but by over 10% in a few cases. With free carriers the first slope is less certain than the peak. On the finer mesh with less smearing it rose by 6% with B in Si, though it didn't move with Si in AlN.", "peak_stress_GPa": {"r2SCAN": 32.8, "PBEsol": 32.0, "RPBE": 24.7, "HSE06": 33.0}, "agreement": "The methods span 8.3 GPa, or 27% of their mean size.", "strain_at_the_peak_percent": {"r2SCAN": 13.6, "PBEsol": 15.0, "RPBE": 13.1}, "how_the_path_ends": {"r2SCAN, PBEsol and RPBE": "The stress passes through a smooth peak."}, "earlier_instability": "Whether a distortion that the path forbids sets in earlier wasn't tested. In r²SCAN, in the pure host, no tested phonon or long wave is clearly unstable at a strain of 12.5%, where the stress is 99% of its highest.", "pure_host_peak_stress_on_the_same_k_points_GPa": {"r2SCAN": 34.6, "PBEsol": 33.5, "RPBE": 26.1}, "change_from_the_pure_host_percent": {"r2SCAN": -5.3, "PBEsol": -4.5, "RPBE": -5.5}, "agreement_on_the_change": "The methods agree on the sign. They span 1 percentage points, or 20% of their mean size.", "unstrained_crystal": {"space_group": "P3m1 (156)", "conventional_cell_to_which_the_indices_refer_as_a_mean_over_the_supercell": {"r2SCAN": {"a_ang": 3.188, "c_ang": 5.23, "gamma": 120.0}, "PBEsol": {"a_ang": 3.19, "c_ang": 5.192, "gamma": 120.0}, "RPBE": {"a_ang": 3.248, "c_ang": 5.302, "gamma": 120.0}}, "volume_that_the_guest_adds_good_to_about_1_r2SCAN_ang3": 1.4, "guest_moment_r2SCAN_muB": 3.64, "structure_r2SCAN": {"cell_ang": [[0.0, 0.0, 5.23], [6.376, 0.0, 0.0], [-3.188, 5.522, 0.0]], "atoms_ang": ["Ga 1.595 0.919 2.615", "N 0.000 1.841 2.014", "N 1.614 0.909 4.573", "Ga -1.599 4.599 0.011", "Ga 0.000 3.683 2.615", "N -1.596 4.600 1.966", "N 0.000 3.704 4.573", "Ga 3.188 1.846 0.011", "Ga 4.781 0.919 2.615", "N 3.188 1.843 1.966", "N 4.762 0.909 4.573", "Ga 1.599 4.599 0.011", "Ga 3.188 3.681 2.617", "N 1.596 4.600 1.966", "N 3.188 3.681 4.580", "Mn 0.000 1.841 -0.010"]}}, "path_r2SCAN": {"columns": ["strain_percent", "stress_GPa", "energy_meV_per_atom", "volume_change_percent", "strain_along_x_percent", "strain_along_y_percent", "the_Ga–N_bond_that_stretches_most_ang", "gap_eV", "moment_muB_per_cell"], "rows": ["0.0 | -0.01 | 0.0 | 0.0 | 0.0 | 0.0 | 1.963 | 0.0 | 4.0", "1.0 | 3.23 | 1.1 | 0.6 | -0.2 | -0.2 | 1.974 | 0.0 | 4.0", "2.5 | 8.13 | 7.1 | 1.5 | -0.5 | -0.5 | 1.993 | 0.0 | 4.0", "5.0 | 16.0 | 28.5 | 3.1 | -0.9 | -0.9 | 2.029 | 0.0 | 4.0", "7.5 | 23.0 | 62.7 | 4.9 | -1.2 | -1.2 | 2.075 | 0.0 | 4.0", "10.0 | 28.7 | 108.1 | 6.9 | -1.4 | -1.4 | 2.143 | 0.0 | 4.0", "12.5 | 32.3 | 161.5 | 9.1 | -1.5 | -1.5 | 2.226 | 0.0 | 4.0", "13.6 | 32.8 | 185.2 | 10.1 | -1.5 | -1.5 | 2.293 | 0.0 | 4.0", "15.0 | 32.0 | 218.0 | 11.8 | -1.4 | -1.4 | 2.377 | 0.0 | 4.0", "17.5 | 22.6 | 245.4 | 15.5 | -0.9 | -0.9 | 4.058 | 0.0 | 4.0"]}, "path_PBEsol_strain_percent_and_stress_GPa": "0.0 0.0; 1.0 2.09; 2.5 5.97; 5.0 13.5; 7.5 20.6; 10.0 26.5; 12.5 30.7; 15.0 32.0; 16.2 31.6; 17.5 29.6", "path_RPBE_strain_percent_and_stress_GPa": "0.0 0.02; 1.0 2.08; 2.5 6.0; 5.0 12.6; 7.5 18.3; 10.0 22.6; 12.5 24.6; 13.1 24.7; 13.8 24.6; 14.4 24.2; 15.0 23.4", "at_the_highest_stress_r2SCAN": {"space_group": "P3m1 (156)", "stresses_xx_yy_zz_yz_xz_xy_GPa_tension_positive": [0.01, 0.01, 32.8, 0.0, 0.0, 0.0], "bonds_in_the_cell_with_their_lengths_unstrained_and_here_ang": ["1 Ga–N: 1.96 to 2.29", "1 Mn–N: 2.02 to 2.29", "3 Ga–N: 1.95 to 2.21", "3 Ga–N: 1.96 to 2.20", "6 Ga–N: 1.95 to 1.97", "3 Mn–N: 1.97 to 1.99", "6 Ga–N: 1.95 to 1.96", "6 Ga–N: 1.95 to 1.95", "3 Ga–N: 1.94 to 1.93"], "structure": {"cell_ang": [[0.0, 0.0, 5.939], [6.28, 0.0, 0.0], [-3.14, 5.438, 0.0]], "atoms_ang": ["Ga 1.571 0.906 2.979", "N 0.000 1.813 2.322", "N 1.577 0.902 5.178", "Ga -1.575 4.529 0.010", "Ga 0.000 3.626 2.979", "N -1.565 4.535 2.223", "N 0.000 3.634 5.178", "Ga 3.140 1.818 0.010", "Ga 4.709 0.906 2.979", "N 3.140 1.807 2.223", "N 4.703 0.902 5.178", "Ga 1.575 4.529 0.010", "Ga 3.140 3.626 2.924", "N 1.565 4.535 2.223", "N 3.140 3.626 5.217", "Mn 0.000 1.813 0.034"]}}, "gaps_there_on_HSE06's_mesh_eV": {"HSE06": 0.0, "r2SCAN": 0.0}, "run_times": ["r²SCAN relaxation of the crystal, in VASP, 2 runs (4 atoms): 76 to 266 s each on 16 vCPUs (AMD EPYC).", "r²SCAN relaxations of the crystal with its guest, in VASP (16 atoms): 1,791 s on 32 vCPUs (Intel Xeon).", "r²SCAN relaxation of the crystal, in VASP, 2 runs (16 atoms): 4,718 to 8,618 s each on 32 vCPUs (AMD EPYC, Intel Xeon).", "r²SCAN relaxations along the path, in VASP, 6 runs (16 atoms): 1,285 to 5,981 s each on 32 vCPUs (AMD EPYC, Intel Xeon).", "r²SCAN relaxations along the path, in VASP, 2 runs (4 atoms): 985 to 1,068 s each on 16 vCPUs (AMD EPYC).", "r²SCAN phonons and stiffness of the unstrained crystal, in VASP (32 atoms): 2,977 s on 32 vCPUs (AMD EPYC).", "r²SCAN phonons and stiffness of the strained crystal, in VASP (32 atoms): 2,369 s on 32 vCPUs (Intel Xeon).", "HSE06 single point at the peak, in VASP (16 atoms): 7,268 s on 32 vCPUs (AMD EPYC).", "r²SCAN single point at the peak, in VASP (16 atoms): 144 s on 32 vCPUs (Intel Xeon).", "PBEsol relaxation of the crystal, in VASP (16 atoms): 480 s on 32 vCPUs (AMD EPYC).", "PBEsol relaxations along the path, in VASP, 3 runs (16 atoms): 425 to 1,352 s each on 32 vCPUs (AMD EPYC, Intel Xeon).", "PBEsol relaxation of the crystal, in VASP (4 atoms): 56 s on 16 vCPUs (Intel Xeon).", "PBEsol relaxations along the path, in VASP (4 atoms): 428 s on 16 vCPUs (AMD EPYC).", "RPBE relaxation of the crystal, in VASP (16 atoms): 588 s on 32 vCPUs (Intel Xeon).", "RPBE relaxations along the path, in VASP, 4 runs (16 atoms): 1,176 to 1,480 s each on 32 vCPUs (AMD EPYC, Intel Xeon).", "RPBE relaxation of the crystal, in VASP (4 atoms): 56 s on 16 vCPUs (AMD EPYC).", "RPBE relaxations along the path, in VASP (4 atoms): 393 s on 16 vCPUs (AMD EPYC)."]}